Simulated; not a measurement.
{"formula": "Ba3CeInS6", "space_group": "R-3c", "property": "altermagnetism and spin splitting", "method": {"name": "r²SCAN+rVV10", "program": "dft", "known_error": "Its classing of a given order agreed with a second analysis for all 137 antiferromagnets in our tests, so it is as sure as the calculated order and structure."}, "notes": ["These values belong to the calculated collinear order, which may well not be the real one, and another order would have others.", "The remaining notes are on the crystal's structure and ground state.", "r²SCAN leaves the 4f electron of trivalent Ce at the Fermi level, which can make an insulator a metal. A partly filled 4f shell has several states in r²SCAN, and a calculation can end in one that is up to 0.1 eV per atom above the lowest.", "r²SCAN+rVV10 can choose the wrong magnetic order, or give one to a crystal that really has none."], "caution": "The crystal's structure or ground state is in some doubt; see the notes after the results.", "values": {"is_altermagnet": false, "largest_spin_moment_within_a_sphere_μB": 0.99}, "structure": {"cell": {"a": 12.136, "c": 14.048}, "sites": [["Ba", "18e", 0.3795, 0, 0.25], ["Ce", "6a", 0, 0, 0.25], ["In", "6b", 0, 0, 0], ["S", "36f", 0.028, 0.1866, 0.3869]], "relaxed_in": "r²SCAN+rVV10", "starting_structure": "a guess, made by putting other elements into another crystal's structure, and relaxing or resizing it with learned potentials"}, "ground_state": {"method": "r²SCAN+rVV10", "program": "dft", "energy_above_hull_meV_per_atom": 0, "magnetic_order": "antiferromagnetic", "kind_of_order_is_decided_in_this_method": false}, "notes_on_the_results": {"notes": ["In the calculated order, spins are opposed in all of the Ce–Ce pairs at 7.02 Å and in all at 7.39 Å. The real crystal's pattern can be another.", "It isn't an altermagnet, since an inversion takes one spin's atoms to the other's, which makes the two spins' bands the same at every k-point. None of the orders that were searched is one.", "The remaining notes are on the crystal's structure and ground state.", "The magnetic order is undecided, since the states that were compared may fill their orbitals differently.", "Beside the open 4f shell of trivalent Ce, the gap in r²SCAN+rVV10 usually opens at the 4f levels, and one of this size was typically a third of HSE06's in our tests."]}}